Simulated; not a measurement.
{"material": "P6/mmm LaCu₂(10-11) on I4/mmm La₂O₂Te(101)", "family": "metals on semiconductors and insulators", "design": {"substrate": "La2O2Te", "film": "LaCu2", "fit": 1}, "method": "One abrupt interface between two stoichiometric slabs in vacuum, at 0 K, with the film strained to the substrate. Indices are on the axes of each space group's standard setting. Each crystal was relaxed beforehand in r²SCAN+rVV10 in VASP. The learned potential PET-MAD ranked its faces and endings, and with D3 chose the arrangement, and but for magnetic metals and some other magnets set the film's thinning and inner displacements and each slab's far face, which DFT holds as they are. r²SCAN+rVV10 in our DFT code (PAW, 480 eV, dipole correction) relaxed up to 6 Å on each side of the interface, and the same atoms of each slab alone, for up to three pairs of endings. The values are those of the pair with the highest work of separation less the cost of its two cuts, which is the potential's less what the bare slabs gain in DFT. Band edges are those of the unstrained bulk crystals in HSE06, plus any spin–orbit shift from r²SCAN in VASP, lined up by the atoms' potentials in each slab's middle, and followed to the interface along any field there.", "check_against_measurements": {"summary": "The barriers were compared with published measurements on 249 pairs, whatever face was measured and with a pair's two barriers related by its measured gap, and were 0.45 eV off for electrons and 0.53 for holes (root mean square), with the largest misses on wide gaps. Their differences between two substrates under one metal beat predicting none, though for electrons only narrowly without the gaps of over 5 eV, but those between two metals on one substrate didn't: they were 0.44 eV off against 0.38, though 70% of those measured at 0.2 eV or more had the right sign. The works were compared with those of 62 pairs, mostly from liquid drops on ceramics or glass and then raised by 28% (the median by which the solid metals' calculated surface energies exceed their liquids' measured surface tensions), and were 0.76 J/m² too high on average, most of all on nitrides, SiC and diamond, and their differences were worse than predicting none (1.04 against 0.54 J/m²). The dipole is unchecked. Where two metals' barriers were calculated to differ by 0.65 eV or more, the measured difference was typically a third of that, so a ranking of metals is the calculation's, and may not hold in real contacts. The 25 electron barriers that were calculated at 0.6 eV or less, with 1.5 eV or more for holes, were 0.5 eV too low on average. About a fifth of the library was added after this comparison: most of its magnets, ordered alloys and semimetals, every crystal of over 24 atoms, and those with Pr, Nd or a noble gas. Eleven electron barriers with those metals, seven of them Cr's, were then 0.77 eV off, or 0.43 without Cr on BN, which was 2.2 eV too low. Three more were stopped unfinished.", "properties": {"electron barrier": {"bar": "missed, with an error in a change of substrate of 0.63 eV, against a bar of 0.40 and 1.31 for predicting no change", "least_change_taken_as_resolved": "0.65 eV"}, "hole barrier": {"bar": "missed, with an error in a change of substrate of 0.80 eV, against a bar of 0.40 and 1.71 for predicting no change", "least_change_taken_as_resolved": "0.8 eV"}}, "failed": {"a barrier's change between two metals on one substrate": "an error of 0.44 eV, against a bar of 0.40 and 0.38 for predicting no change", "work of separation": "an error in a change of 1.04 J/m², against a bar of 0.45 and 0.54 for predicting no change"}}, "known_limit": "Against measurements of liquid metals on crystals with a gap, this method's works of separation did worse than predicting no change. They are those of ideal, clean faces, and can be many times the measured ones, above all on diamond, SiC and nitrides. Our DFT code often warns that a k-mesh, which is shifted off Γ, lacks the crystal's symmetry. For 107 bulk crystals with that warning, the HSE06 gaps were within 0.1 eV of VASP's. Its effect on the slabs is untested.", "warnings": ["Nothing tests how far the two crystals would react in time, or whether this interface could be grown. Other faces, endings or oxygen contents can give very different values."], "caution": "Some of these results are doubtful; see the notes after them.", "substrate": {"formula": "La2O2Te", "space_group": "I4/mmm", "lattice_lengths_A": [4.113, 4.113, 13.07], "face": "(101)", "cells_in_the_ending": 1, "outer_planes_before_relaxing": "La, O at 0.4 Å, Te at 1.3 Å, O at 2.3 Å", "on_the_relaxed_bare_face": "each element's outermost atom lies at a depth of 0.0 Å for La, 0.1 Å for O and 1.1 Å for Te", "hse06_gap_eV": 2.62, "r2scan_rvv10_gap_without_spin_orbit_coupling_eV": 2.46, "spin_orbit_coupling_included": true, "bare_ionisation_energy_eV": 2.99, "bare_electron_affinity_eV": 0.37}, "film": {"formula": "LaCu2", "space_group": "P6/mmm", "lattice_lengths_A": [4.283, 4.283, 3.848], "face": "(10-11)", "cells_in_the_ending": 1, "outer_planes_before_relaxing": "Cu, La at 0.4 Å, Cu at 0.9 Å, Cu at 2.7 Å", "on_the_relaxed_bare_face": "each element's outermost atom lies at a depth of 0.0 Å for La and 0.1 Å for Cu", "note": "The lattice lengths are the unstrained crystal's, and the bare levels the strained film's.", "bare_work_function_eV": 2.96}, "fit": "5 cells of LaCu₂(10-11) on 4 of La₂O₂Te(101), with [1-10-1] along [010], in 112.7 Å² and 175 atoms; the film is strained by +0.4% and −2.0% in the plane and +1.2% along its normal", "values": {"electron_barrier_eV": 0.63, "hole_barrier_eV": 1.99, "work_of_separation_J_per_m2": 1.22, "shortest_distance_across_A": 2.36, "interface_dipole_eV": 1.96}, "standard_errors": {}, "definitions": {"electron_barrier_eV": "The substrate's conduction edge less the Fermi level.", "hole_barrier_eV": "The Fermi level less the substrate's valence edge.", "work_of_separation_J_per_m2": "The energy to part the interface into two relaxed slabs, with the film still strained.", "shortest_distance_across_A": "The shortest distance between an atom of the substrate and one of the film.", "interface_dipole_eV": "How far joining raises the film's levels against the substrate's, from where a common vacuum level puts them."}, "search": ["the learned potential PET-MAD, with D3's dispersion, relaxed 32 placings, and has a work of separation of 1.25 J/m² for this one", "La₂O₂Te ends, before relaxing and in one cell of its face, in La, O at 0.4 Å, Te at 1.3 Å, O at 2.3 Å", "LaCu₂ ends, before relaxing and in one cell of its face, in Cu, La at 0.4 Å, Cu at 0.9 Å, Cu at 2.7 Å"], "other_endings": [], "bonding": "shortest distance across 2.36 Å (La–O, the film's atom first); contacts within 1.17 times their covalent radii and 0.7 Å of both atoms' shortest: La–O 4.4 per nm² at 2.36–3.03 Å, Cu–La 9.8 per nm² at 3.07–3.76 Å, La–La 0.9 per nm² at 3.35 Å", "structure": {"cell_A": [[-8.226, 0.0, 0.0], [0.0, -13.702, 0.0], [0.0, 0.0, 44.8]], "symbols": "La O Te O La La O Te O La La O Te O La La O Te O La La O Te O La La O Te O La La O Te O La La O Te O La La O Te O La La O Te O La La O Te O La La O Te O La La O Te O La La O Te O La La O Te O La La O Te O La La O Te O La La O Te O La La O Te O La La O Te O La Cu La Cu Cu La Cu Cu La Cu Cu La Cu Cu La Cu Cu La Cu Cu La Cu Cu La Cu Cu La Cu Cu La Cu Cu La Cu Cu La Cu Cu La Cu Cu La Cu Cu La Cu Cu La Cu Cu La Cu Cu La Cu Cu La Cu Cu La Cu Cu La Cu Cu La Cu Cu La Cu Cu La Cu Cu La Cu", "substrate_atoms": 100, "positions_from_the_learned_potential_A": [[-6.17, -6.45, 6.92], [-4.11, -5.45, 7.06], [-6.17, -2.04, 7.98], [-6.17, -5.72, 9.02], [-4.11, -4.55, 9.28], [-4.11, -0.61, 10.66], [-4.11, -6.27, 10.96], [-6.17, -3.15, 11.93], [-4.11, -0.03, 12.91], [-4.11, -5.74, 13.27], [-4.11, -1.79, 14.52], [-6.17, -0.65, 14.88], [-6.17, -4.38, 15.86], [-4.11, -1.26, 16.84], [-6.17, -0.12, 17.2], [-4.11, -3.02, 18.44], [-6.17, -1.88, 18.8], [-6.17, -5.62, 19.78], [-4.11, -2.43, 20.75], [-6.18, -1.29, 21.06], [-4.11, -4.22, 22.23], [-6.21, -3.11, 22.64], [-6.16, -6.82, 23.67], [-4.1, -3.63, 24.54], [-6.13, -2.42, 24.87], [-2.06, -6.45, 6.92], [-0.0, -5.45, 7.06], [-2.06, -2.04, 7.98], [-2.06, -5.72, 9.02], [-8.23, -4.55, 9.28], [-0.0, -0.61, 10.66], [-0.0, -6.27, 10.96], [-2.06, -3.15, 11.93], [-0.0, -0.03, 12.91], [-8.23, -5.74, 13.27], [-0.0, -1.79, 14.52], [-2.06, -0.65, 14.88], [-2.06, -4.38, 15.86], [0.0, -1.26, 16.84], [-2.06, -0.12, 17.2], [-0.0, -3.02, 18.44], [-2.06, -1.88, 18.8], [-2.06, -5.62, 19.78], [-0.01, -2.46, 20.75], [-2.06, -1.26, 21.03], [-0.03, -4.18, 22.28], [-2.04, -3.04, 22.65], [-2.02, -6.81, 23.73], [-0.08, -3.5, 25.0], [-2.16, -2.27, 24.83], [-4.11, -13.3, 6.92], [-2.06, -12.3, 7.06], [-4.11, -8.89, 7.98], [-4.11, -12.57, 9.02], [-2.06, -11.4, 9.28], [-2.06, -7.46, 10.66], [-2.06, -13.12, 10.96], [-4.11, -10.0, 11.93], [-2.06, -6.88, 12.91], [-2.06, -12.59, 13.27], [-2.06, -8.64, 14.52], [-4.11, -7.5, 14.88], [-4.11, -11.23, 15.86], [-2.06, -8.12, 16.84], [-4.11, -6.98, 17.2], [-2.06, -9.87, 18.44], [-4.11, -8.73, 18.8], [-4.11, -12.47, 19.78], [-2.04, -9.35, 20.79], [-4.1, -8.2, 21.06], [-2.03, -11.06, 22.45], [-4.1, -9.95, 22.7], [-4.13, -13.6, 23.72], [-2.03, -10.33, 24.91], [-4.16, -9.25, 24.91], [-0.0, -13.3, 6.92], [-6.17, -12.3, 7.06], [-8.23, -8.89, 7.98], [-8.23, -12.57, 9.02], [-6.17, -11.4, 9.28], [-6.17, -7.46, 10.66], [-6.17, -13.12, 10.96], [-0.0, -10.0, 11.93], [-6.17, -6.88, 12.91], [-6.17, -12.59, 13.27], [-6.17, -8.64, 14.52], [0.0, -7.5, 14.88], [-0.0, -11.23, 15.86], [-6.17, -8.12, 16.84], [-8.23, -6.98, 17.2], [-6.17, -9.87, 18.44], [-0.0, -8.73, 18.8], [-0.0, -12.47, 19.78], [-6.16, -9.34, 20.77], [-8.22, -8.19, 21.07], [-6.16, -11.12, 22.33], [-8.2, -9.93, 22.75], [-8.17, -13.62, 23.79], [-6.13, -10.6, 24.73], [-8.11, -9.33, 24.99], [-3.18, -2.42, 37.77], [-3.52, -5.41, 37.88], [-5.47, -3.0, 37.24], [-6.78, -1.34, 35.82], [-3.74, -1.75, 35.03], [-4.01, -4.81, 34.83], [-5.04, -3.55, 32.93], [-2.01, -3.9, 32.48], [-3.92, -1.52, 32.03], [-5.01, -0.23, 30.11], [-5.23, -3.38, 30.03], [-2.29, -3.53, 29.66], [-3.54, -2.85, 27.61], [-0.33, -2.54, 27.64], [-5.47, -1.38, 27.81], [-6.47, -5.16, 37.77], [-6.81, -8.15, 37.88], [-0.53, -5.74, 37.24], [-1.85, -4.08, 35.82], [-7.03, -4.49, 35.03], [-7.3, -7.55, 34.83], [-0.1, -6.29, 32.93], [-5.3, -6.64, 32.48], [-7.22, -4.26, 32.03], [-0.09, -2.81, 30.44], [-0.26, -6.13, 29.84], [-5.69, -6.22, 28.87], [-6.08, -4.05, 27.51], [-4.13, -5.48, 26.01], [-2.16, -4.99, 27.82], [-4.82, -10.64, 37.77], [-5.16, -13.63, 37.88], [-7.11, -11.22, 37.24], [-0.2, -9.56, 35.82], [-5.39, -9.97, 35.03], [-5.66, -13.03, 34.83], [-6.68, -11.77, 32.93], [-3.66, -12.12, 32.48], [-5.57, -9.74, 32.03], [-6.53, -8.46, 30.1], [-6.98, -11.5, 29.81], [-4.07, -11.93, 29.03], [-5.23, -10.04, 27.83], [-2.09, -11.19, 27.13], [-6.9, -8.17, 27.72], [-1.53, -7.9, 37.77], [-1.87, -10.89, 37.88], [-3.82, -8.48, 37.24], [-5.14, -6.82, 35.82], [-2.1, -7.23, 35.03], [-2.37, -10.29, 34.83], [-3.39, -9.03, 32.93], [-0.37, -9.38, 32.48], [-2.28, -7.0, 32.03], [-3.38, -5.84, 29.86], [-3.48, -8.88, 29.98], [-0.56, -9.17, 28.95], [-1.96, -7.52, 27.59], [-8.14, -5.66, 26.03], [-4.43, -7.8, 27.57], [-8.11, -13.39, 37.77], [-0.22, -2.67, 37.88], [-2.18, -0.26, 37.24], [-3.49, -12.3, 35.82], [-0.45, -12.71, 35.03], [-0.72, -2.07, 34.83], [-1.75, -0.8, 32.93], [-6.95, -1.16, 32.48], [-0.63, -12.48, 32.03], [-1.71, -11.14, 30.17], [-2.08, -0.43, 29.93], [-7.24, -0.77, 29.41], [-0.28, -13.35, 27.59], [-5.94, -12.45, 26.26], [-3.25, -0.38, 27.3]], "relaxed_positions_A": [[-6.17, -6.45, 6.92], [-4.11, -5.45, 7.06], [-6.17, -2.04, 7.98], [-6.17, -5.72, 9.02], [-4.11, -4.55, 9.28], [-4.11, -0.61, 10.66], [-4.11, -6.27, 10.96], [-6.17, -3.15, 11.93], [-4.11, -0.03, 12.91], [-4.11, -5.74, 13.27], [-4.11, -1.79, 14.52], [-6.17, -0.65, 14.88], [-6.17, -4.38, 15.86], [-4.11, -1.26, 16.84], [-6.17, -0.12, 17.2], [-4.11, -3.02, 18.44], [-6.17, -1.88, 18.8], [-6.17, -5.62, 19.78], [-4.13, -2.46, 20.74], [-6.19, -1.31, 21.09], [-4.14, -4.21, 22.29], [-6.22, -3.1, 22.67], [-6.18, -6.85, 23.64], [-4.13, -3.65, 24.57], [-6.18, -2.43, 24.96], [-2.06, -6.45, 6.92], [-0.0, -5.45, 7.06], [-2.06, -2.04, 7.98], [-2.06, -5.72, 9.02], [-8.23, -4.55, 9.28], [-0.0, -0.61, 10.66], [-0.0, -6.27, 10.96], [-2.06, -3.15, 11.93], [0.0, -0.03, 12.91], [-8.23, -5.74, 13.27], [0.0, -1.79, 14.52], [-2.06, -0.65, 14.88], [-2.06, -4.38, 15.86], [0.0, -1.26, 16.84], [-2.06, -0.12, 17.2], [0.0, -3.02, 18.44], [-2.06, -1.88, 18.8], [-2.06, -5.62, 19.78], [-0.02, -2.47, 20.76], [-2.07, -1.28, 21.08], [-0.05, -4.17, 22.39], [-2.09, -3.04, 22.68], [-2.04, -6.84, 23.7], [-0.11, -3.55, 24.84], [-2.2, -2.31, 24.91], [-4.11, -13.3, 6.92], [-2.06, -12.3, 7.06], [-4.11, -8.89, 7.98], [-4.11, -12.57, 9.02], [-2.06, -11.4, 9.28], [-2.06, -7.46, 10.66], [-2.06, -13.12, 10.96], [-4.11, -10.0, 11.93], [-2.06, -6.88, 12.91], [-2.06, -12.59, 13.27], [-2.06, -8.64, 14.52], [-4.11, -7.5, 14.88], [-4.11, -11.23, 15.86], [-2.06, -8.12, 16.84], [-4.11, -6.98, 17.2], [-2.06, -9.87, 18.44], [-4.11, -8.73, 18.8], [-4.11, -12.47, 19.78], [-2.03, -9.37, 20.79], [-4.09, -8.22, 21.11], [-2.01, -11.07, 22.51], [-4.07, -9.94, 22.77], [-4.14, -13.62, 23.65], [-2.0, -10.46, 24.92], [-4.07, -9.29, 25.06], [-0.0, -13.3, 6.92], [-6.17, -12.3, 7.06], [-8.23, -8.89, 7.98], [-8.23, -12.57, 9.02], [-6.17, -11.4, 9.28], [-6.17, -7.46, 10.66], [-6.17, -13.12, 10.96], [0.0, -10.0, 11.93], [-6.17, -6.88, 12.91], [-6.17, -12.59, 13.27], [-6.17, -8.64, 14.52], [0.0, -7.5, 14.88], [0.0, -11.23, 15.86], [-6.17, -8.12, 16.84], [-8.23, -6.98, 17.2], [-6.17, -9.87, 18.44], [0.0, -8.73, 18.8], [0.0, -12.47, 19.78], [-6.16, -9.36, 20.78], [-8.21, -8.21, 21.12], [-6.14, -11.09, 22.44], [-8.19, -9.93, 22.81], [-8.22, -13.61, 23.8], [-6.09, -10.55, 24.77], [-8.09, -9.36, 25.13], [-3.2, -2.52, 37.9], [-3.54, -5.5, 38.0], [-5.49, -3.1, 37.36], [-6.8, -1.43, 35.95], [-3.76, -1.84, 35.15], [-4.03, -4.91, 34.95], [-5.06, -3.64, 33.05], [-2.03, -4.0, 32.6], [-3.95, -1.61, 32.15], [-4.99, -0.3, 30.08], [-5.29, -3.45, 30.16], [-2.37, -3.68, 29.75], [-3.71, -2.95, 27.74], [-0.45, -2.72, 27.74], [-5.77, -1.48, 27.85], [-6.49, -5.26, 37.9], [-6.83, -8.25, 38.0], [-0.55, -5.84, 37.36], [-1.87, -4.17, 35.95], [-7.05, -4.58, 35.15], [-7.32, -7.65, 34.95], [-0.12, -6.38, 33.05], [-5.32, -6.74, 32.6], [-7.24, -4.35, 32.15], [-0.18, -2.98, 30.57], [-0.33, -6.23, 29.95], [-5.75, -6.19, 28.95], [-6.1, -4.08, 27.55], [-4.2, -5.52, 26.02], [-2.27, -5.09, 27.87], [-4.84, -10.74, 37.9], [-5.18, -13.73, 38.0], [-7.13, -11.32, 37.36], [-0.22, -9.65, 35.95], [-5.41, -10.06, 35.15], [-5.68, -13.13, 34.95], [-6.7, -11.86, 33.05], [-3.68, -12.22, 32.6], [-5.59, -9.83, 32.15], [-6.48, -8.6, 30.14], [-6.97, -11.65, 29.87], [-4.0, -11.98, 28.97], [-5.4, -9.98, 27.99], [-1.88, -11.83, 26.89], [-6.94, -8.06, 27.78], [-1.55, -8.0, 37.9], [-1.89, -10.99, 38.0], [-3.84, -8.58, 37.36], [-5.16, -6.91, 35.95], [-2.12, -7.32, 35.15], [-2.39, -10.39, 34.95], [-3.41, -9.12, 33.05], [-0.39, -9.48, 32.6], [-2.3, -7.09, 32.15], [-3.43, -6.01, 29.91], [-3.4, -9.07, 29.96], [-0.5, -9.37, 28.75], [-1.97, -7.59, 27.66], [-8.17, -5.66, 26.11], [-4.48, -7.76, 27.74], [-8.13, -13.48, 37.9], [-0.25, -2.76, 38.0], [-2.2, -0.36, 37.36], [-3.51, -12.39, 35.95], [-0.47, -12.8, 35.15], [-0.74, -2.17, 34.95], [-1.77, -0.9, 33.05], [-6.97, -1.26, 32.6], [-0.65, -12.57, 32.15], [-1.67, -11.27, 30.12], [-2.09, -0.52, 29.99], [-7.26, -1.02, 29.7], [0.25, -13.66, 27.68], [-5.76, -12.43, 26.34], [-3.59, -0.54, 27.54]], "largest_force_eV_per_A": 0.054}, "notes_on_the_results": {"warnings": ["The joined cell has rearranged, moving an atom of Cu in LaCu₂ by 3.5 Å, and another search could end elsewhere."]}, "run_times": ["structure search with the learned potential PET-MAD and D3 (175 atoms): 369 s on 16 vCPUs (AMD EPYC).", "r²SCAN+rVV10 potentials and edges of a bulk crystal in our DFT code (5 atoms): 6 s on 16 vCPUs (AMD EPYC).", "HSE06 band edges of a bulk crystal in our DFT code (5 atoms): 17 s on 16 vCPUs (Intel Xeon).", "r²SCAN+rVV10 relaxation of a slab in our DFT code (175 atoms): 3,852 s on 16 vCPUs (AMD EPYC).", "r²SCAN+rVV10 relaxation of a slab in our DFT code, 3 runs (75 to 175 atoms): 73 to 1,697 s each on 16 vCPUs (AMD EPYC, Intel Xeon).", "r²SCAN+rVV10 single point of a slab in our DFT code, 3 runs (75 to 175 atoms): 50 to 756 s each on 16 vCPUs (AMD EPYC, Intel Xeon)."]}